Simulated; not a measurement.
{"material": "P6₃/mmc InGaO₃(0001) on R-3 ZnSnF₆(01-12)", "family": "junctions of semiconductors and insulators", "design": {"substrate": "ZnSnF6", "film": "InGaO3", "fit": 1}, "method": "One abrupt interface between two stoichiometric slabs in vacuum, at 0 K, with the film strained to the substrate. Indices are on the axes of each space group's standard setting. Each crystal was relaxed beforehand in r²SCAN+rVV10 in VASP. The learned potential PET-MAD ranked its faces and endings, and with D3 chose the arrangement, and but for magnetic metals and some other magnets set the film's thinning and inner displacements and each slab's far face, which DFT holds as they are. r²SCAN+rVV10 in our DFT code (PAW, 480 eV, dipole correction) relaxed up to 6 Å on each side of the interface, and the same atoms of each slab alone, for up to three pairs of endings. The values are those of the pair with the highest work of separation less the cost of its two cuts, which is the potential's less what the bare slabs gain in DFT. Band edges are those of the unstrained bulk crystals in HSE06, plus any spin–orbit shift from r²SCAN in VASP, lined up by the atoms' potentials in each slab's middle, and followed to the interface along any field there.", "check_against_measurements": {"summary": "The valence offsets were compared with published measurements on 103 pairs, whatever face was measured, and the conduction offsets on 40, many of them derived from measured gaps. They were 0.91 and 0.93 eV off (root mean square). Half of the valence offsets were within 0.38 eV, but 19 missed by over 1 eV, and the worst by 3.9 eV. Sorted afterwards, those with a face that is said to be made neutral by a partly filled plane, or with a warning of a field, did no better than predicting no change, and those with a gap of over 6 eV were about 1.2 eV off. The work and the dipole are unchecked. About a fifth of the library was added after this comparison: most of its magnets, ordered alloys and semimetals, every crystal of over 24 atoms, and those with Pr, Nd or a noble gas.", "properties": {"valence offset": {"bar": "missed, with a mean error in a change of 0.92 eV, against a bar of 0.35 and 1.76 for predicting no change", "least_change_taken_as_resolved": "0.95 eV"}, "conduction offset": {"bar": "missed, with a mean error in a change of 0.70 eV, against a bar of 0.35 and 1.42 for predicting no change", "least_change_taken_as_resolved": "0.95 eV"}}}, "known_limit": "Our DFT code often warns that a k-mesh, which is shifted off Γ, lacks the crystal's symmetry. For 107 bulk crystals with that warning, the HSE06 gaps were within 0.1 eV of VASP's. Its effect on the slabs is untested.", "warnings": ["Nothing tests how far the two crystals would react in time, or whether this interface could be grown. Other faces, endings or oxygen contents can give very different values."], "caution": "Some of these results are doubtful; see the notes after them.", "substrate": {"formula": "ZnSnF6", "space_group": "R-3", "lattice_lengths_A": [5.0, 5.0, 13.991], "face": "(01-12)", "cells_in_the_ending": 1, "outer_planes_before_relaxing": "F, F₂ at 1.3 Å, ZnSn at 1.8 Å, F₂ at 2.4 Å (the cut goes through a plane of F₂, and leaves it partly filled, with F)", "on_the_relaxed_bare_face": "each element's outermost atom lies at a depth of 0.0 Å for F, 1.7 Å for Sn and 2.0 Å for Zn", "hse06_gap_eV": 6.33, "r2scan_rvv10_gap_without_spin_orbit_coupling_eV": 4.55, "spin_orbit_coupling_included": true, "bare_ionisation_energy_eV": 11.96, "bare_electron_affinity_eV": 5.64}, "film": {"formula": "InGaO3", "space_group": "P6_3/mmc", "lattice_lengths_A": [3.322, 3.322, 12.027], "face": "(0001)", "cells_in_the_ending": 2, "outer_planes_before_relaxing": "GaO, O₂ at 2.0 Å", "on_the_relaxed_bare_face": "each element's outermost atom lies at a depth of 0.0 Å for O, 0.7 Å for Ga and 3.5 Å for In", "note": "The lattice lengths are the unstrained crystal's, and the bare levels the strained film's.", "hse06_gap_eV": 3.3, "r2scan_rvv10_gap_without_spin_orbit_coupling_eV": 2.19, "spin_orbit_coupling_included": true, "bare_ionisation_energy_eV": 8.1, "bare_electron_affinity_eV": 4.81}, "fit": "6 cells of InGaO₃(0001) on 2 of ZnSnF₆(01-12), with [01-10] along [01-1-1], in 54.8 Å² and 170 atoms; the film is strained by +0.4% and −4.7% in the plane and +2.0% along its normal", "values": {"valence_offset_eV": 2.17, "conduction_offset_eV": -0.86, "work_of_separation_J_per_m2": 0.89, "shortest_distance_across_A": 1.98, "interface_dipole_eV": -1.69, "alignment": "straddling (type I), with the lower conduction edge in InGaO₃ and the higher valence edge in InGaO₃"}, "standard_errors": {}, "definitions": {"valence_offset_eV": "The film's valence edge less the substrate's.", "conduction_offset_eV": "The film's conduction edge less the substrate's.", "work_of_separation_J_per_m2": "The energy to part the interface into two relaxed slabs, with the film still strained.", "shortest_distance_across_A": "The shortest distance between an atom of the substrate and one of the film.", "interface_dipole_eV": "How far joining raises the film's levels against the substrate's, from where a common vacuum level puts them."}, "search": ["the learned potential PET-MAD, with D3's dispersion, relaxed 32 placings, and has a work of separation of 0.87 J/m² for this one", "ZnSnF₆ ends, before relaxing and in one cell of its face, in F, F₂ at 1.3 Å, ZnSn at 1.8 Å, F₂ at 2.4 Å (the cut goes through a plane of F₂, and leaves it partly filled, with F)", "InGaO₃(0001) is made neutral by a partly filled outer plane, and ends, before relaxing and in 2 cells of its face, in GaO, O₂ at 2.0 Å"], "other_endings": [], "bonding": "shortest distance across 1.98 Å (Ga–F, the film's atom first); contacts within 1.17 times their covalent radii and 0.7 Å of both atoms' shortest: Ga–F 3.6 per nm² at 1.98–2.00 Å, O–Zn 3.6 per nm² at 2.01 Å", "structure": {"cell_A": [[0.0, 5.485, 0.0], [-10.0, 0.0, 0.0], [0.0, 0.0, 51.2]], "symbols": "F F F Zn Sn F F F F F F Zn Sn F F F F F F Zn Sn F F F F F F Zn Sn F F F F F F Zn Sn F F F F F F Zn Sn F F F F F F Zn Sn F F F F F F Zn Sn F F F F F F Zn Sn F F F F F F Zn Sn F F F Ga O O O In In O O Ga O Ga O O O In In O O Ga O Ga O O O In In O O O Ga Ga O O O In In O O Ga O Ga O O O In In O O Ga O Ga O O O In In O O O Ga Ga O O O In In O O Ga O Ga O O O In In O O Ga O Ga O O O In In O O O Ga", "substrate_atoms": 80, "positions_from_the_learned_potential_A": [[-1.79, 4.76, 6.57], [-3.51, 2.9, 7.82], [-4.15, 0.16, 7.88], [-9.99, 1.8, 8.52], [-2.52, 4.57, 8.32], [-0.96, 3.46, 8.9], [-1.63, 0.79, 8.91], [-3.17, 4.37, 10.19], [-4.21, 1.62, 10.33], [-0.87, 5.19, 11.57], [-1.59, 2.42, 11.57], [-2.5, 4.13, 12.12], [-0.0, 1.39, 12.12], [-3.39, 0.37, 12.66], [-4.13, 3.08, 12.67], [-0.74, 1.16, 13.94], [-1.76, 3.89, 13.98], [-3.37, 1.98, 15.26], [-4.11, 4.69, 15.26], [-0.0, 0.93, 15.8], [-2.5, 3.67, 15.8], [-0.89, 2.65, 16.35], [-1.63, 5.36, 16.35], [-3.24, 3.44, 17.63], [-4.26, 0.69, 17.66], [-0.87, 4.26, 18.94], [-1.61, 1.48, 18.94], [-2.5, 3.2, 19.48], [-0.0, 0.46, 19.49], [-3.39, 4.92, 20.03], [-4.14, 2.15, 20.03], [-0.66, 0.26, 21.35], [-1.91, 2.82, 21.38], [-3.48, 1.09, 23.02], [-4.14, 3.86, 22.73], [-5.17, 0.04, 23.28], [-2.54, 2.79, 23.26], [-0.9, 1.81, 23.81], [-1.56, 4.46, 23.51], [-3.29, 3.16, 25.12], [-6.79, 4.76, 6.57], [-8.51, 2.9, 7.82], [-9.15, 0.16, 7.88], [-4.99, 1.8, 8.52], [-7.52, 4.57, 8.32], [-5.96, 3.46, 8.9], [-6.63, 0.79, 8.91], [-8.17, 4.37, 10.19], [-9.21, 1.62, 10.33], [-5.87, 5.19, 11.57], [-6.59, 2.42, 11.57], [-7.5, 4.13, 12.12], [-5.0, 1.39, 12.12], [-8.39, 0.37, 12.66], [-9.13, 3.08, 12.67], [-5.74, 1.16, 13.94], [-6.76, 3.89, 13.98], [-8.37, 1.98, 15.26], [-9.11, 4.69, 15.26], [-5.0, 0.93, 15.8], [-7.5, 3.67, 15.8], [-5.89, 2.65, 16.35], [-6.63, 5.36, 16.35], [-8.24, 3.44, 17.63], [-9.26, 0.69, 17.66], [-5.87, 4.26, 18.94], [-6.61, 1.48, 18.94], [-7.51, 3.21, 19.43], [-5.0, 0.46, 19.48], [-8.39, 4.93, 20.03], [-9.13, 2.16, 20.02], [-5.67, 0.28, 21.34], [-6.73, 3.0, 21.26], [-8.43, 1.14, 22.55], [-9.26, 3.69, 22.57], [-9.9, 0.02, 23.28], [-7.57, 2.82, 23.01], [-5.96, 1.9, 23.63], [-7.04, 4.7, 23.33], [-7.81, 3.02, 25.04], [-9.19, 3.13, 43.93], [-0.86, 3.07, 44.63], [-0.85, 0.89, 42.1], [-9.19, 3.53, 42.15], [-9.19, 5.46, 41.11], [-0.86, 2.65, 40.93], [-2.52, 1.79, 39.89], [-0.86, 4.53, 39.97], [-2.52, 1.74, 37.96], [-9.19, 5.36, 37.96], [-0.86, 4.48, 37.96], [-0.86, 2.62, 37.96], [-2.52, 1.78, 35.98], [-0.86, 4.52, 35.98], [-9.19, 5.41, 34.89], [-0.86, 2.67, 34.89], [-0.86, 0.82, 33.8], [-9.19, 3.56, 33.8], [-0.86, 0.86, 31.83], [-9.19, 5.47, 31.83], [-9.19, 3.6, 31.83], [-0.86, 2.73, 31.83], [-0.82, 0.84, 29.92], [-9.14, 3.47, 29.77], [-9.18, 5.4, 28.9], [-0.9, 2.67, 28.7], [-2.54, 1.75, 27.82], [-0.79, 4.58, 27.7], [-9.08, 5.45, 25.13], [-0.55, 0.34, 26.28], [-2.52, 3.13, 43.93], [-4.19, 3.07, 44.63], [-4.19, 0.89, 42.1], [-2.52, 3.53, 42.15], [-2.52, 5.46, 41.11], [-4.19, 2.65, 40.93], [-5.86, 1.79, 39.89], [-4.19, 4.53, 39.97], [-5.86, 1.74, 37.96], [-2.52, 5.36, 37.96], [-4.19, 4.48, 37.96], [-4.19, 2.62, 37.96], [-5.86, 1.78, 35.98], [-4.19, 4.52, 35.98], [-2.52, 5.41, 34.89], [-4.19, 2.67, 34.89], [-4.19, 0.82, 33.8], [-2.52, 3.56, 33.8], [-4.19, 0.86, 31.83], [-2.52, 5.47, 31.83], [-2.52, 3.6, 31.83], [-4.19, 2.73, 31.83], [-4.23, 0.81, 29.9], [-2.52, 3.58, 29.87], [-2.5, 5.45, 28.91], [-4.21, 2.64, 28.72], [-5.88, 1.74, 27.67], [-4.12, 4.54, 27.69], [-2.24, 0.3, 25.59], [-3.77, 4.91, 25.92], [-5.86, 3.13, 43.93], [-7.52, 3.07, 44.63], [-7.52, 0.89, 42.1], [-5.86, 3.53, 42.15], [-5.85, 5.46, 41.11], [-7.52, 2.65, 40.93], [-9.19, 1.79, 39.89], [-7.52, 4.53, 39.97], [-9.19, 1.74, 37.96], [-5.86, 5.36, 37.96], [-7.52, 4.48, 37.96], [-7.52, 2.62, 37.96], [-9.19, 1.78, 35.98], [-7.52, 4.52, 35.98], [-5.86, 5.41, 34.89], [-7.52, 2.67, 34.89], [-7.52, 0.82, 33.8], [-5.86, 3.56, 33.8], [-7.52, 0.86, 31.83], [-5.86, 5.47, 31.83], [-5.86, 3.6, 31.83], [-7.52, 2.73, 31.83], [-7.54, 0.83, 29.83], [-5.89, 3.58, 29.81], [-5.84, 5.43, 28.76], [-7.52, 2.64, 28.59], [-9.51, 1.54, 27.48], [-7.5, 4.55, 27.51], [-5.5, 5.11, 25.22], [-7.36, 4.84, 25.67]], "relaxed_positions_A": [[-1.79, 4.76, 6.57], [-3.51, 2.9, 7.82], [-4.15, 0.16, 7.88], [-9.99, 1.8, 8.52], [-2.52, 4.57, 8.32], [-0.96, 3.46, 8.9], [-1.63, 0.79, 8.91], [-3.17, 4.37, 10.19], [-4.21, 1.62, 10.33], [-0.87, 5.19, 11.57], [-1.59, 2.42, 11.57], [-2.5, 4.13, 12.12], [0.0, 1.39, 12.12], [-3.39, 0.37, 12.66], [-4.13, 3.08, 12.67], [-0.74, 1.16, 13.94], [-1.76, 3.89, 13.98], [-3.37, 1.98, 15.26], [-4.11, 4.69, 15.26], [0.0, 0.93, 15.8], [-2.5, 3.67, 15.8], [-0.89, 2.65, 16.35], [-1.63, 5.36, 16.35], [-3.24, 3.44, 17.63], [-4.26, 0.69, 17.66], [-0.87, 4.26, 18.94], [-1.61, 1.48, 18.94], [-2.5, 3.2, 19.49], [-0.0, 0.46, 19.49], [-3.39, 4.93, 20.02], [-4.15, 2.16, 20.01], [-0.65, 0.26, 21.34], [-1.93, 2.8, 21.38], [-3.49, 1.09, 23.01], [-4.14, 3.86, 22.71], [-5.17, 0.04, 23.28], [-2.55, 2.79, 23.25], [-0.9, 1.83, 23.8], [-1.57, 4.46, 23.45], [-3.3, 3.17, 25.1], [-6.79, 4.76, 6.57], [-8.51, 2.9, 7.82], [-9.15, 0.16, 7.88], [-4.99, 1.8, 8.52], [-7.52, 4.57, 8.32], [-5.96, 3.46, 8.9], [-6.63, 0.79, 8.91], [-8.17, 4.37, 10.19], [-9.21, 1.62, 10.33], [-5.87, 5.19, 11.57], [-6.59, 2.42, 11.57], [-7.5, 4.13, 12.12], [-5.0, 1.39, 12.12], [-8.39, 0.37, 12.66], [-9.13, 3.08, 12.67], [-5.74, 1.16, 13.94], [-6.76, 3.89, 13.98], [-8.37, 1.98, 15.26], [-9.11, 4.69, 15.26], [-5.0, 0.93, 15.8], [-7.5, 3.67, 15.8], [-5.89, 2.65, 16.35], [-6.63, 5.36, 16.35], [-8.24, 3.44, 17.63], [-9.26, 0.69, 17.66], [-5.87, 4.26, 18.94], [-6.61, 1.48, 18.94], [-7.51, 3.21, 19.43], [-5.0, 0.46, 19.48], [-8.39, 4.94, 20.01], [-9.13, 2.16, 20.0], [-5.67, 0.28, 21.33], [-6.75, 2.99, 21.25], [-8.45, 1.15, 22.55], [-9.26, 3.7, 22.56], [-9.91, 0.02, 23.3], [-7.58, 2.82, 23.01], [-5.97, 1.9, 23.61], [-7.04, 4.7, 23.31], [-7.81, 3.03, 25.02], [-9.19, 3.13, 43.93], [-0.86, 3.07, 44.62], [-0.85, 0.88, 42.09], [-9.19, 3.53, 42.15], [-9.19, 5.46, 41.1], [-0.85, 2.64, 40.93], [-2.52, 1.79, 39.89], [-0.85, 4.52, 39.96], [-2.52, 1.74, 37.95], [-9.19, 5.36, 37.95], [-0.85, 4.48, 37.95], [-0.85, 2.61, 37.95], [-2.52, 1.78, 35.98], [-0.86, 4.52, 35.98], [-9.19, 5.41, 34.89], [-0.86, 2.67, 34.89], [-0.86, 0.82, 33.8], [-9.19, 3.56, 33.8], [-0.85, 0.86, 31.82], [-9.19, 5.47, 31.82], [-9.19, 3.6, 31.82], [-0.85, 2.72, 31.82], [-0.81, 0.83, 29.91], [-9.14, 3.46, 29.76], [-9.18, 5.4, 28.89], [-0.9, 2.66, 28.69], [-2.54, 1.74, 27.8], [-0.8, 4.58, 27.69], [-9.07, 5.45, 25.13], [-0.55, 0.34, 26.28], [-2.52, 3.13, 43.93], [-4.19, 3.07, 44.62], [-4.19, 0.88, 42.09], [-2.52, 3.53, 42.15], [-2.52, 5.46, 41.1], [-4.19, 2.64, 40.93], [-5.85, 1.79, 39.89], [-4.19, 4.52, 39.96], [-5.85, 1.74, 37.95], [-2.52, 5.36, 37.95], [-4.19, 4.48, 37.95], [-4.19, 2.61, 37.95], [-5.86, 1.78, 35.98], [-4.19, 4.52, 35.98], [-2.52, 5.41, 34.89], [-4.19, 2.67, 34.89], [-4.19, 0.82, 33.8], [-2.52, 3.56, 33.8], [-4.19, 0.86, 31.82], [-2.52, 5.47, 31.82], [-2.52, 3.6, 31.82], [-4.19, 2.72, 31.82], [-4.23, 0.81, 29.89], [-2.52, 3.57, 29.87], [-2.51, 5.44, 28.91], [-4.21, 2.63, 28.7], [-5.88, 1.73, 27.66], [-4.11, 4.54, 27.68], [-2.23, 0.28, 25.54], [-3.77, 4.93, 25.93], [-5.86, 3.13, 43.93], [-7.52, 3.07, 44.62], [-7.52, 0.88, 42.09], [-5.85, 3.53, 42.15], [-5.85, 5.46, 41.1], [-7.52, 2.64, 40.93], [-9.19, 1.79, 39.89], [-7.52, 4.52, 39.96], [-9.19, 1.74, 37.95], [-5.85, 5.36, 37.95], [-7.52, 4.48, 37.95], [-7.52, 2.61, 37.95], [-9.19, 1.78, 35.98], [-7.52, 4.52, 35.98], [-5.86, 5.41, 34.89], [-7.52, 2.67, 34.89], [-7.52, 0.82, 33.8], [-5.86, 3.56, 33.8], [-7.52, 0.86, 31.82], [-5.85, 5.47, 31.82], [-5.85, 3.6, 31.82], [-7.52, 2.72, 31.82], [-7.54, 0.83, 29.82], [-5.89, 3.58, 29.8], [-5.84, 5.43, 28.76], [-7.51, 2.63, 28.59], [-9.51, 1.53, 27.47], [-7.49, 4.54, 27.5], [-5.5, 5.12, 25.22], [-7.35, 4.85, 25.67]], "largest_force_eV_per_A": 0.031}, "notes_on_the_results": {"warnings": ["ZnSnF₆'s bare levels, and so the dipole, are those of its partly filled plane, and may be far from a real surface's. So may the line-up, where the crystals hardly bond.", "InGaO₃'s bare levels, and so the dipole, are those of its partly filled plane, and may be far from a real surface's. So may the line-up, where the crystals hardly bond.", "The joined cell has rearranged, moving an atom of Ga in InGaO₃ by 1.5 Å, and another search could end elsewhere."]}, "run_times": ["structure search with the learned potential PET-MAD and D3 (170 atoms): 513 s on 16 vCPUs (AMD EPYC).", "r²SCAN+rVV10 potentials and edges of a bulk crystal in our DFT code, 2 runs (8 to 10 atoms): 4 to 6 s each on 16 vCPUs (AMD EPYC).", "HSE06 band edges of a bulk crystal in our DFT code, 2 runs (8 to 10 atoms): 8 to 13 s each on 16 vCPUs (AMD EPYC).", "r²SCAN+rVV10 relaxation of a slab in our DFT code, 3 runs (80 to 170 atoms): 51 to 649 s each on 16 vCPUs (AMD EPYC).", "r²SCAN+rVV10 single point of a slab in our DFT code, 3 runs (80 to 170 atoms): 30 to 95 s each on 16 vCPUs (AMD EPYC, Intel Xeon)."]}